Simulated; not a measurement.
{"series": "Adsorption of the compounds MCl3 on Ir(111), with a quarter layer of O in fcc hollows (2×2)", "what_changes": "the central atom M", "about": "These values are gathered from the members' own records, and the series may have further members that aren't given here. A pair of members is compared in the methods that have both. The methods disagree on it if two put it in opposite orders, each by more than any stated margin, and it's otherwise too close to tell if one is within that margin. Signs are counted likewise. A percentage is null where the mean size is within the margin. Agreement between methods doesn't show that they're right.", "quantities": [{"quantity": "adsorption energy, in eV", "methods_and_checks": ["Plane-wave PAW DFT, with one adsorbate in a periodic slab's cell. A learned potential proposed the poses, r²SCAN+rVV10 relaxed the best, and the other functionals took its lowest structure, which they relaxed again on metals and left as it was elsewhere, so another form may be lower in them. Each value is for the lowest structure found in which the adsorbate stays whole, counted from the clean slab and the free adsorbate, and is negative for binding. A member that reacted in every start, or in effect in its lowest structure, is missing. Reactions weren't searched for and no barrier was calculated, so a member with no remark on a lower product may be only metastable too. Members can also differ in their cell, as each one's coverage shows, and unlike surfaces in their slab's thickness and in how fully they're ended."], "members": [{"member": "BCl3", "note": "1.0 per nm²; B bonded to the surface's O at 1.33 Å, with 1 B–Cl bond much stretched, with 2 Ir–O bonds of the slab opened; its class is unchecked against measurements; its own record has a doubt", "r²SCAN+rVV10": -2.2, "rev-vdW-DF2": -1.93}, {"member": "AlCl3", "note": "1.0 per nm²; Al bonded to the surface's O at 1.80 Å; counted from the monomer, though its vapour can be largely dimers; its class is unchecked against measurements", "r²SCAN+rVV10": -2.33, "rev-vdW-DF2": -2.0, "vdW-DF2": -1.66}, {"member": "PCl3", "note": "1.0 per nm²; P bonded to the surface's Ir at 2.18 Å; the search also met a lower product of a reaction, at -3.54 eV in r²SCAN+rVV10; its class is unchecked against measurements", "r²SCAN+rVV10": -2.33, "rev-vdW-DF2": -1.89, "vdW-DF2": -1.23}, {"member": "GaCl3", "note": "1.0 per nm²; Cl bonded to the surface's Ir at 2.44 Å; counted from the monomer, though its vapour can be largely dimers; the search also met a lower product of a reaction, at -2.39 eV in r²SCAN+rVV10; its class is unchecked against measurements", "r²SCAN+rVV10": -1.91, "rev-vdW-DF2": -1.55, "vdW-DF2": -1.21}, {"member": "InCl3", "note": "1.0 per nm²; In bonded to the surface's Ir at 2.66 Å, with 2 In–Cl bonds much stretched; counted from the monomer, though its vapour can be largely dimers; its class is unchecked against measurements; its own record has a doubt", "r²SCAN+rVV10": -2.88, "rev-vdW-DF2": -2.51}], "agreement": {"margin": 0.05, "all methods": {"on_each_member's_sign": {"agree": 5, "disagree": 0}, "on_each_pair's_order": {"agree": 7, "disagree": 0, "too_close_to_tell": 3}}, "rev-vdW-DF2 against r²SCAN+rVV10": {"on_each_member's_sign": {"agree": 5, "disagree": 0}, "on_each_pair's_order": {"agree": 8, "disagree": 0, "too_close_to_tell": 2}, "mean_difference": 0.354, "mean_absolute_difference_as_percent_of_the_mean_size": 15.2, "mean_absolute_difference_in_changes_between_members_as_percent_of_their_mean_size": 18.4}, "vdW-DF2 against r²SCAN+rVV10": {"on_each_member's_sign": {"agree": 3, "disagree": 0}, "on_each_pair's_order": {"agree": 1, "disagree": 0, "too_close_to_tell": 2}, "mean_difference": 0.823, "mean_absolute_difference_as_percent_of_the_mean_size": 37.6, "mean_absolute_difference_in_changes_between_members_as_percent_of_their_mean_size": 102.4}}}]}